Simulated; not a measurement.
{"series": "The 180° wall on (21-30), an IDB* with a kink every 2½ cells, whose step moves those kinks, in AlN, with Ga in place of Al, neutral, at (0.333, 0.667, 0) of the non-polar parent's cell", "what_changes": "the cell's width", "about": "These values are gathered from the members' own records, and the series may have further members that aren't given here. A pair of members is compared in the methods that have both. The methods disagree on it if two put it in opposite orders, each by more than any stated margin, and it's otherwise too close to tell if one is within that margin. Signs are counted likewise. A percentage is null where the mean size is within the margin. Agreement between methods doesn't show that they're right.", "quantities": [{"quantity": "the defect's binding energy to the wall, in eV", "methods_and_checks": ["Plane-wave PAW DFT at 0 K in the DFT code. The structures are r²SCAN+rVV10's, and the other methods are single points on those, scaled to their own lattices. No measured binding energy was found. In cells of 1.5 to 2.25 times the area, those of 54 cases in wurtzites changed on average by 7% of their mean size (one more took another form), three in PbTiO₃ by 27% and nine in HfO₂ by 23%."], "members": [{"member": "one defect to 82 Å²", "r²SCAN+rVV10": 0.002, "r²SCAN": 0.002, "PBEsol": 0.001, "LDA": 0.001, "HSE06": 0.002}, {"member": "one defect to 123 Å²", "r²SCAN+rVV10": 0.002, "r²SCAN": 0.002, "PBEsol": 0.001, "LDA": 0.001, "HSE06": 0.002}], "agreement": {"margin": 0.02, "all methods": {"on_each_member's_sign": {"agree": 0, "disagree": 0, "too_close_to_tell": 2}, "on_each_pair's_order": {"agree": 0, "disagree": 0, "too_close_to_tell": 1}}, "r²SCAN against r²SCAN+rVV10": {"on_each_member's_sign": {"agree": 0, "disagree": 0, "too_close_to_tell": 2}, "on_each_pair's_order": {"agree": 0, "disagree": 0, "too_close_to_tell": 1}, "mean_difference": 0.0, "mean_absolute_difference_as_percent_of_the_mean_size": null, "mean_absolute_difference_in_changes_between_members_as_percent_of_their_mean_size": null}, "PBEsol against r²SCAN+rVV10": {"on_each_member's_sign": {"agree": 0, "disagree": 0, "too_close_to_tell": 2}, "on_each_pair's_order": {"agree": 0, "disagree": 0, "too_close_to_tell": 1}, "mean_difference": -0.001, "mean_absolute_difference_as_percent_of_the_mean_size": null, "mean_absolute_difference_in_changes_between_members_as_percent_of_their_mean_size": null}, "LDA against r²SCAN+rVV10": {"on_each_member's_sign": {"agree": 0, "disagree": 0, "too_close_to_tell": 2}, "on_each_pair's_order": {"agree": 0, "disagree": 0, "too_close_to_tell": 1}, "mean_difference": -0.001, "mean_absolute_difference_as_percent_of_the_mean_size": null, "mean_absolute_difference_in_changes_between_members_as_percent_of_their_mean_size": null}, "HSE06 against r²SCAN+rVV10": {"on_each_member's_sign": {"agree": 0, "disagree": 0, "too_close_to_tell": 2}, "on_each_pair's_order": {"agree": 0, "disagree": 0, "too_close_to_tell": 1}, "mean_difference": 0.0, "mean_absolute_difference_as_percent_of_the_mean_size": null, "mean_absolute_difference_in_changes_between_members_as_percent_of_their_mean_size": null}}}, {"quantity": "the barrier of the step through the defect, as the mean of its two directions, less the clean wall's, in eV", "methods_and_checks": ["Plane-wave PAW DFT at 0 K in the DFT code. The structures are r²SCAN+rVV10's, and the other methods are single points on those, scaled to their own lattices. These barriers are for a periodic cell, and none has been checked against a measurement. In AlN eight defects' effects on one changed by 100% of their mean size, on average, in a cell of twice the area."], "members": [{"member": "one defect to 82 Å²", "r²SCAN+rVV10": 0.005, "r²SCAN": 0.007, "PBEsol": 0.005, "LDA": 0.007, "HSE06": 0.009}, {"member": "one defect to 123 Å²", "r²SCAN+rVV10": -0.011, "r²SCAN": -0.011, "PBEsol": -0.008, "LDA": -0.007, "HSE06": -0.01}], "agreement": {"margin": 0.02, "all methods": {"on_each_member's_sign": {"agree": 0, "disagree": 0, "too_close_to_tell": 2}, "on_each_pair's_order": {"agree": 0, "disagree": 0, "too_close_to_tell": 1}}, "r²SCAN against r²SCAN+rVV10": {"on_each_member's_sign": {"agree": 0, "disagree": 0, "too_close_to_tell": 2}, "on_each_pair's_order": {"agree": 0, "disagree": 0, "too_close_to_tell": 1}, "mean_difference": 0.001, "mean_absolute_difference_as_percent_of_the_mean_size": null, "mean_absolute_difference_in_changes_between_members_as_percent_of_their_mean_size": null}, "PBEsol against r²SCAN+rVV10": {"on_each_member's_sign": {"agree": 0, "disagree": 0, "too_close_to_tell": 2}, "on_each_pair's_order": {"agree": 0, "disagree": 0, "too_close_to_tell": 1}, "mean_difference": 0.0015, "mean_absolute_difference_as_percent_of_the_mean_size": null, "mean_absolute_difference_in_changes_between_members_as_percent_of_their_mean_size": null}, "LDA against r²SCAN+rVV10": {"on_each_member's_sign": {"agree": 0, "disagree": 0, "too_close_to_tell": 2}, "on_each_pair's_order": {"agree": 0, "disagree": 0, "too_close_to_tell": 1}, "mean_difference": 0.003, "mean_absolute_difference_as_percent_of_the_mean_size": null, "mean_absolute_difference_in_changes_between_members_as_percent_of_their_mean_size": null}, "HSE06 against r²SCAN+rVV10": {"on_each_member's_sign": {"agree": 0, "disagree": 0, "too_close_to_tell": 2}, "on_each_pair's_order": {"agree": 0, "disagree": 0, "too_close_to_tell": 1}, "mean_difference": 0.0025, "mean_absolute_difference_as_percent_of_the_mean_size": null, "mean_absolute_difference_in_changes_between_members_as_percent_of_their_mean_size": null}}}, {"quantity": "the highest climb to pass the defect, in the harder direction, less the clean wall's barrier, in eV", "methods_and_checks": ["Plane-wave PAW DFT at 0 K in the DFT code. The structures are r²SCAN+rVV10's, and the other methods are single points on those, scaled to their own lattices. These barriers are for a periodic cell, and none has been checked against a measurement. In AlN eight defects' effects on one changed by 100% of their mean size, on average, in a cell of twice the area."], "members": [{"member": "one defect to 82 Å²", "r²SCAN+rVV10": 0.115, "r²SCAN": 0.115, "PBEsol": 0.101, "LDA": 0.104, "HSE06": 0.108}, {"member": "one defect to 123 Å²", "r²SCAN+rVV10": 0.122, "r²SCAN": 0.122, "PBEsol": 0.106, "LDA": 0.11, "HSE06": 0.114}], "agreement": {"margin": 0.02, "all methods": {"on_each_member's_sign": {"agree": 2, "disagree": 0}, "on_each_pair's_order": {"agree": 0, "disagree": 0, "too_close_to_tell": 1}}, "r²SCAN against r²SCAN+rVV10": {"on_each_member's_sign": {"agree": 2, "disagree": 0}, "on_each_pair's_order": {"agree": 0, "disagree": 0, "too_close_to_tell": 1}, "mean_difference": 0.0, "mean_absolute_difference_as_percent_of_the_mean_size": 0.0, "mean_absolute_difference_in_changes_between_members_as_percent_of_their_mean_size": null}, "PBEsol against r²SCAN+rVV10": {"on_each_member's_sign": {"agree": 2, "disagree": 0}, "on_each_pair's_order": {"agree": 0, "disagree": 0, "too_close_to_tell": 1}, "mean_difference": -0.015, "mean_absolute_difference_as_percent_of_the_mean_size": 12.7, "mean_absolute_difference_in_changes_between_members_as_percent_of_their_mean_size": null}, "LDA against r²SCAN+rVV10": {"on_each_member's_sign": {"agree": 2, "disagree": 0}, "on_each_pair's_order": {"agree": 0, "disagree": 0, "too_close_to_tell": 1}, "mean_difference": -0.0115, "mean_absolute_difference_as_percent_of_the_mean_size": 9.7, "mean_absolute_difference_in_changes_between_members_as_percent_of_their_mean_size": null}, "HSE06 against r²SCAN+rVV10": {"on_each_member's_sign": {"agree": 2, "disagree": 0}, "on_each_pair's_order": {"agree": 0, "disagree": 0, "too_close_to_tell": 1}, "mean_difference": -0.0075, "mean_absolute_difference_as_percent_of_the_mean_size": 6.3, "mean_absolute_difference_in_changes_between_members_as_percent_of_their_mean_size": null}}}]}